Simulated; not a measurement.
{"series": "Adsorption of the fluorocarbons on fluorinated rutile TiO₂(110), with 5.2 terminal F and 5.2 bridging F per nm²", "what_changes": "the carbon frame", "about": "These values are gathered from the members' own records, and the series may have further members that aren't given here. A pair of members is compared in the methods that have both. The methods disagree on it if two put it in opposite orders, each by more than any stated margin, and it's otherwise too close to tell if one is within that margin. Signs are counted likewise. A percentage is null where the mean size is within the margin. Agreement between methods doesn't show that they're right.", "quantities": [{"quantity": "adsorption energy, in eV", "methods_and_checks": ["Plane-wave PAW DFT, with one adsorbate in a periodic slab's cell. A learned potential proposed the poses, r²SCAN+rVV10 relaxed the best, and the other functionals took its lowest structure, which they relaxed again on metals and left as it was elsewhere, so another form may be lower in them. Each value is for the lowest structure found in which the adsorbate stays whole, counted from the clean slab and the free adsorbate, and is negative for binding. A member that reacted in every start, or in effect in its lowest structure, is missing. Reactions weren't searched for and no barrier was calculated, so a member with no remark on a lower product may be only metastable too. Members can also differ in their cell, as each one's coverage shows, and unlike surfaces in their slab's thickness and in how fully they're ended."], "members": [{"member": "CF4", "note": "0.9 per nm²; no bond to the surface; counted from a metastable form of the clean slab; its class is unchecked against measurements", "r²SCAN+rVV10": -0.22, "rev-vdW-DF2": -0.14, "RPBE-D3": -0.12, "HSE06-D3": -0.16, "ωB97M-V": -0.21}, {"member": "C4F6", "note": "0.9 per nm²; no bond to the surface; counted from a metastable form of the clean slab; this state may have a partly filled band, so its energy may depend more than usual on the coverage; its class is unchecked against measurements; its own record has a doubt", "r²SCAN+rVV10": -0.55, "rev-vdW-DF2": -0.39, "RPBE-D3": -0.32, "HSE06-D3": -0.28}, {"member": "C4F8", "note": "0.9 per nm²; no bond to the surface; counted from a metastable form of the clean slab; its class is unchecked against measurements", "r²SCAN+rVV10": -0.45, "rev-vdW-DF2": -0.27, "RPBE-D3": -0.2, "HSE06-D3": -0.33, "ωB97M-V": -0.43}], "agreement": {"margin": 0.05, "all methods": {"on_each_member's_sign": {"agree": 3, "disagree": 0}, "on_each_pair's_order": {"agree": 2, "disagree": 0, "too_close_to_tell": 1}}, "rev-vdW-DF2 against r²SCAN+rVV10": {"on_each_member's_sign": {"agree": 3, "disagree": 0}, "on_each_pair's_order": {"agree": 3, "disagree": 0}, "mean_difference": 0.14, "mean_absolute_difference_as_percent_of_the_mean_size": 34.4, "mean_absolute_difference_in_changes_between_members_as_percent_of_their_mean_size": 30.3}, "RPBE-D3 against r²SCAN+rVV10": {"on_each_member's_sign": {"agree": 3, "disagree": 0}, "on_each_pair's_order": {"agree": 3, "disagree": 0}, "mean_difference": 0.193, "mean_absolute_difference_as_percent_of_the_mean_size": 47.5, "mean_absolute_difference_in_changes_between_members_as_percent_of_their_mean_size": 45.5}, "HSE06-D3 against r²SCAN+rVV10": {"on_each_member's_sign": {"agree": 3, "disagree": 0}, "on_each_pair's_order": {"agree": 2, "disagree": 0, "too_close_to_tell": 1}, "mean_difference": 0.15, "mean_absolute_difference_as_percent_of_the_mean_size": 36.9, "mean_absolute_difference_in_changes_between_members_as_percent_of_their_mean_size": 63.6}, "ωB97M-V against r²SCAN+rVV10": {"on_each_member's_sign": {"agree": 2, "disagree": 0}, "on_each_pair's_order": {"agree": 1, "disagree": 0}, "mean_difference": 0.015, "mean_absolute_difference_as_percent_of_the_mean_size": 4.5, "mean_absolute_difference_in_changes_between_members_as_percent_of_their_mean_size": 4.3}}}]}